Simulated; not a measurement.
{"film": "amorphous InGaZnO₄ of low density (5.53 g/cm³)", "defect": "an added N₂ molecule", "series": "N₂ molecules in amorphous InGaZnO₄ of low density (5.53 g/cm³), from site to site", "method": "Plane-wave PAW DFT in our DFT code, at the one k-point (¼, ¼, ¼) and at the film's own fixed lattice. r²SCAN found the structures, with the middle of a smooth cutoff at 330 eV in the searches and then at 540 eV. HSE06, DD-PBE0 and HISS are single points at those structures, at 510 eV. DD-PBE0 has 1/ε∞ = 0.292 of exact exchange, by the film's calculated ε∞, and HISS is a double range-separated hybrid. An even number of electrons was relaxed without spin, and then tested for a lower magnetic state in r²SCAN, but not in the hybrids. \"HSE06, relaxed\" is no single point, but has each structure converged again in HSE06. At each charge DFT relaxed starting structures about the site. Where a first round of those gave a form of the wanted sort, with an even number of electrons, a learned potential proposed more. The lowest form of that sort was taken, which needn't be the lowest in the cell. Where hops were searched, it then settled, step by step, into any lower minimum that it reaches with its charge kept, either over less than 0.2 eV or, if that minimum is no hop away, by a way no higher than its lowest hop. The film wasn't annealed about it. Only whole, neutral N₂ was searched. The first starts lay within about 3.5 Å of the chosen O, and were followed wherever they relaxed to. No dispersion correction was added, which would lower a molecule's energy in the film. Its turning and rattling are treated as harmonic vibrations, which is crude in a wide void. A formation energy counts from the free molecule at rest. The edges are from a 2×2×2 mesh through Γ. Electrons that spread over more than a quarter of the atoms are the band's, and give no value. Atoms' charges and spins, lengths and harmonic wavenumbers are r²SCAN's, the last with all but the defect's own atoms held. A free energy adds the ideal gases, those atoms' modes and an O₂'s spin states, less the chosen O's three modes for each O of the film that those atoms include or replace, and no other change in the film's vibrations or edges. To see whether the glass itself had relaxed, each of r²SCAN's forms was undone and relaxed, which can miss a gain. A form one hop away wasn't, and may include one. It's the end of a hop that was recorded, and others may end lower. In, Ga and Zn count as bonded to O, F or N within 2.65, 2.35 and 2.5 Å, and to Cl within 0.35 more. Two anions are bonded within 2.1 Å, or 2.3 with Cl. A metal's count of O leaves out an added O₂. Its bond to O is broken or made if it passes that length by 0.15 Å on both sides. Coordinates are in Å from the middle of the defect's anions, or from the O that has most of a lone hole, as are a form's distances to the chosen site and to other forms. The film's change leaves out any atom that is added or taken out, with its bonds.", "film's_making": "The film is modelled by 8 cubic, periodic and stoichiometric cells of 168 atoms, with no surface and no hydrogen of their own. A learned potential cooled each from a melt, at 10 K/ps from 1,900 to 700 K, in a swollen box that it then released, which left it less dense, with wider voids. r²SCAN relaxed the cells to zero pressure, though a cube keeps a shear stress of about 1 GPa, and aged them: it put a vacancy (neutral, and +2) or a proton at each O, or a hydride beside each metal atom, relaxed, undid that and relaxed again, and kept any form that was over 0.04 eV lower with no O–O or metal–metal bond. A wider search can still find lower ones. A sputtered or ALD film isn't made so, and its structure may differ.", "known_errors": "At 30 sites of ten such defects in three compositions, r²SCAN's search was repeated with up to twice the starts and other random shakes. Of their 55 forms, 51 kept their energy within 0.05 eV. The other four differed by 0.3 to 0.5 eV (20 to 35% of r²SCAN's mean gap), two each way, so a search can miss a lower form. In cells four times as large, relaxed again in r²SCAN at the lower cutoff and with no new search, 55 formation energies moved by 0.13 eV, and 39 levels by 0.12 (root mean squares; both about 9% of that gap). Those of charged added O, of two holes and of two trapped electrons moved by up to 0.5. At the same structures, 16 r²SCAN levels differed in VASP by 0.04 eV, and 47 formation energies by 0.08 (root mean squares; 3 and 6% of that gap).", "lab_check": "No energy or level of this defect in an amorphous film was compared with a measurement, so those and their trends with composition are unchecked.", "cell": {"atoms": "In24 Ga24 Zn24 O96", "side_Å": 13.19, "film's_density_g/cm³": 5.53}, "site": "cell 8, site 126, an O that was chosen beside its cell's widest void", "cell's_gap_eV": {"r²SCAN": 1.25, "HSE06": 2.37, "DD-PBE0": 3.49, "HISS": 3.29, "HSE06, relaxed": 2.42}, "charges": [{"charge": "0", "starting_structures": "27", "it_is": "an N₂ molecule", "bonds": ["N–N at 1.094 Å"], "its_anions": [{"atom": "N", "its_metals_(and_how_many_O_each_has)": "none", "Bader_charge_e": -0.08}, {"atom": "N", "its_metals_(and_how_many_O_each_has)": "none", "Bader_charge_e": 0.01}], "from_the_chosen_site_Å": 2.93, "film's_change": {"furthest_move": "O by 0.19 Å"}, "atoms_within_3.5_Å_xyz": "N 0.39 0.39 -0.02; N -0.39 -0.39 0.02; O -0.67 0.41 -2.70; O 1.06 -2.67 0.02; O -2.44 0.21 1.80; O 0.31 2.19 2.13; Zn 2.39 -1.70 0.99; O 3.13 -0.18 -0.13; Zn 0.16 2.20 -2.26; O -0.42 3.22 -0.70; Ga -2.46 0.48 -2.28; Ga 2.96 1.50 -0.83; Ga 0.66 3.30 0.71", "its_own_atoms'_wavenumbers_cm⁻¹": [2398, 224, 175, 157, 135, 105], "formation_energy_eV": {"r²SCAN": 0.3, "HSE06": 0.63, "DD-PBE0": 0.6, "HISS": 0.53, "HSE06, relaxed": 0.63}, "to_add_for_a_free_energy_eV": {"against": "1 bar of N₂", "100 °C": 0.57}}], "note_on_the_runs": "A run of rough relaxations has up to four, with the time of all and the steps of the longest.", "run_times": ["rough r²SCAN relaxations of a search, in our DFT code, 8 runs (168 to 170 atoms): 75 to 1,622 s each on 4 vCPUs (AMD EPYC, Intel Xeon).", "relaxations with a learned potential, and not DFT (170 atoms): 11 s on one shared H100.", "r²SCAN relaxation and single point, in our DFT code, 2 runs (168 to 170 atoms): 220 to 415 s each on 8 vCPUs (AMD EPYC, Intel Xeon).", "single points in HSE06, DD-PBE0, HISS, with the search for lower states, in our DFT code (170 atoms): 41 s on one H100.", "HSE06 relaxation and single point, in our DFT code (170 atoms): 29 s on one H100.", "r²SCAN force constants by finite differences, in our DFT code, 2 runs (168 to 170 atoms): 422 to 866 s each on 8 vCPUs (Intel Xeon).", "the molecule N₂ in each method, with its modes, in our DFT code (2 atoms): 175 s on 8 vCPUs (AMD EPYC).", "rough r²SCAN relaxations of a search, in our DFT code (168 atoms): 42 s on 8 vCPUs (AMD EPYC).", "single points in HSE06, DD-PBE0, HISS, with the search for lower states, in our DFT code (168 atoms): 68 s on one H200.", "HSE06 relaxation and single point, in our DFT code (168 atoms): 33 s on one H200.", "single points in r²SCAN, HSE06, DD-PBE0, HISS, with the search for lower states, in our DFT code (168 atoms): 132 s on one H200.", "single points in HSE06, with the search for lower states, in our DFT code (168 atoms): 52 s on one H200."]}